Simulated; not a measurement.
{"film": "amorphous In–Ga–Zn oxide (In:Ga:Zn = 2:1:2)", "defect": "one added O", "series": "Added O atoms in amorphous In–Ga–Zn oxide (In:Ga:Zn = 2:1:2), from site to site", "method": "Plane-wave PAW DFT in our DFT code, at the one k-point (¼, ¼, ¼) and at the film's own fixed lattice. r²SCAN found the structures, with the middle of a smooth cutoff at 330 eV in the searches and then at 540 eV. HSE06, DD-PBE0 and HISS are single points at those structures, at 510 eV. DD-PBE0 has 1/ε∞ = 0.265 of exact exchange, by the film's calculated ε∞, and HISS is a double range-separated hybrid. An even number of electrons was relaxed without spin, and then tested for a lower magnetic state in r²SCAN, but in the hybrids only at a peroxide's saddles with a narrow gap. \"HSE06, relaxed\" is no single point, but has each structure converged again in HSE06. At each charge DFT relaxed starting structures about the site. Where a first round of those gave a form of the wanted sort, with an even number of electrons, a learned potential proposed more. The lowest form of that sort was taken, which needn't be the lowest in the cell. Where hops were searched, it then settled, step by step, into any lower minimum that it reaches with its charge kept, either over less than 0.2 eV or, if that minimum is no hop away, by a way no higher than its lowest hop. The film wasn't annealed about it. At −2 the added O is an oxide ion like the rest, and is taken to be the one that is left over when all O are matched to the perfect film's sites by the least movement. At 0 two O are bonded, as a peroxide. The first starts lay within about 3.5 Å of the chosen O, and were followed wherever they relaxed to. The charge −1, which has one hole within 4.2 Å of the added O, was searched from their forms. A single hole counts as trapped if two atoms have at least 0.45 of its spin in r²SCAN, by Hirshfeld's moments. r²SCAN tends to spread a hole, and to distort the film too little about it. It may find none where a hybrid would, and the hybrids' single points may bind one too weakly. That, or a missed form, would make the correlation energy U too low. So a hole was also relaxed in HSE06 directly, with the metals pushed back from one O near the defect, and the spin set there. It began from r²SCAN's lowest minimum, or from the form with no hole, and r²SCAN's starts may include its result. In \"HSE06, relaxed\", levels and comparisons between sites take the lower of the two forms, unless that hole went over 4.2 Å away. Where it's over 0.1 eV the lower, those comparisons leave out the other methods' values that involve this charge, as a film's means always do. They leave out those values in every method where HSE06's hole didn't stay at the defect, and r²SCAN's lies over 0.2 eV above one that spread or went elsewhere. A hop moves the defect by over 1.5 Å, or changes which anions are bonded to each other. It keeps its charge all the way, and in r²SCAN has a barrier back of at least 0.15 eV. Ways on which the charge leaves for a band weren't aimed at, and don't count. An oxide ion often moves by pushing on the next, so any O within 3 Å of it may make that move. But where the spare's own place moves no more than 1.5 Å, it's called a rearrangement, and isn't ranked among the ion's hops. A peroxide's paths were searched without spin, so a lower one on which its two holes part would be missed. A hop's barrier is r²SCAN's highest saddle over the start, with no zero-point energy or correction for images. Where it has several, those within 0.1 eV of that one were tested too, and some lower ones, as where its prefactor is large. So was every saddle at which a peroxide's bond is over 1.6 Å long, or shared with a third O, as the hybrids raise those. Its rate adds the waiting time over any of them that lengthens the wait by a quarter or more in some method. An untested one may still be the slowest. A rate is along that one way, and counts no time in any minimum but the start. A hop's end may fall further. A single hop may be undone, so these aren't the activation energies of diffusion. Climbing-image nudged elastic bands (NEBs) ran towards the likeliest neighbouring minima. A saddle was sought at each hump, and any that converged was relaxed down both sides, until saddles, or NEBs with no hump, joined the two ends, or a few rounds had run. The lowest hops found are given, with each sort of end in turn. Rates are from harmonic transition-state theory with quantum modes and no thermal expansion, times Skodje and Truhlar's tunnelling factor for a parabolic barrier. A prefactor is one saddle's rate divided by exp(−barrier/kT), so it includes the zero-point energy, which the barrier leaves out. Every method's rate has r²SCAN's prefactor, in which any other mode within 15 cm⁻¹ of zero counts as 15. The modes are the whole cell's, at the lower cutoff. Structures and charges are r²SCAN's. A way that was still unjoined after a few rounds of NEBs was dropped, unless those put it under every joined hop, in which case more were run. In, Ga and Zn count as bonded to O, F or N within 2.65, 2.35 and 2.5 Å, and to Cl within 0.35 more. Two anions are bonded within 2.1 Å, or 2.3 with Cl. A metal's count of O leaves out an added O₂. Its bond to O is broken or made if it passes that length by 0.15 Å on both sides.", "film's_making": "The film is modelled by 7 cubic, periodic and stoichiometric cells of 161 atoms, with no surface and no hydrogen of their own. A learned potential cooled each from a melt, at 10 K/ps from 1,900 to 700 K, at no pressure. 1 more of this film's cells was dropped for beginning to crystallise. r²SCAN relaxed the cells to zero pressure, though a cube keeps a shear stress of about 1 GPa, and aged them: it put a vacancy (neutral, and +2) or a proton at each O, or a hydride beside each metal atom, relaxed, undid that and relaxed again, and kept any form that was over 0.04 eV lower with no O–O or metal–metal bond. A wider search can still find lower ones. A sputtered or ALD film isn't made so, and its structure may differ.", "known_errors": "At 14 sites of seven such defects in two compositions, r²SCAN's search was repeated with about twice the starts and paths. Two, of F and Cl in an O's place, found lower starts and hadn't ended. Of the others' 14 lowest barriers, eight stayed within 0.05 eV, and six fell, by 3 to 23%, so a lower hop is often missed. Converged again in cells four times as large, in r²SCAN at the lower cutoff, 13 barriers moved by 0.06 eV (root mean square; 4% of their mean), and one of them by about 20%. Another, which moves 26 atoms, didn't converge there. At the same structures, 94 r²SCAN barriers, none of them O₂'s, differed in VASP by 0.05 eV (root mean square; 4% of their mean), and the oxide ion's by 9%. Against the RPA at the same structures, 131 barriers of F, Cl, N₂ and the oxide ion differed by 8% in r²SCAN, 4% in HSE06, 5% in DD-PBE0 and 14% in HISS (root mean squares, over their mean of 1.3 eV). But 31 of a peroxide were on average 5% under the RPA's in r²SCAN, and 28% over it in HSE06, 33% in DD-PBE0 and 55% in HISS. These defects' prefactors weren't tested, and nor was the harmonic approximation.", "lab_check": "We know of no measured barrier or rate that is surely this defect's, so these values are unchecked.", "cell": {"atoms": "In28 Ga14 Zn28 O91", "side_Å": 12.82, "film's_density_g/cm³": 6.03}, "site": "cell 6, site 87, an O that was chosen at random, apart from its cell's others", "charges": [{"charge": "−2", "start": {"it_is": "an oxide ion", "its_anions": [{"atom": "O", "its_metals_(and_how_many_O_each_has)": "Zn at 1.96 Å (5 O), Zn at 1.98 Å (5 O), Zn at 2.07 Å (5 O), In at 2.20 Å (6 O)", "Bader_charge_e": -1.28}]}, "other_charges'_lowest_forms,_with_electrons_at_the_conduction_edge": {"0": {"away_Å": 2.7, "over_this_start,_with_that_move_but_no_barrier_eV": {"r²SCAN": 1.03, "HSE06": 1.14, "DD-PBE0": 1.83, "HISS": 1.67, "HSE06, relaxed": 1.17}}, "−1": {"away_Å": 0.0, "over_this_start,_with_that_move_but_no_barrier_eV": {"r²SCAN": 0.52, "HSE06": 1.14, "DD-PBE0": 1.54, "HISS": 1.68, "HSE06, relaxed": 0.92}}}, "search": "64 relaxations at neighbouring places, 53 NEBs and 58 saddles, some of which may be the same", "hops": [{"hop": "the spare oxide ion moves on", "the_spare's_place_moves,_whichever_O_takes_it,_by_Å": 4.03, "saddles_on_the_way": 2, "film's_change": {"furthest_move": "O by 1.71 Å", "move_over_0.5_Å": "3 O, 1 Ga, 1 In and 1 Zn", "bonds_broken": "2 In–O, 1 Ga–O and 4 Zn–O", "bonds_made": "1 In–O, 1 Ga–O and 1 Zn–O"}, "saddle": {"its_unstable_mode_moves_most": "Ga", "moving_O's_metals": "Zn at 1.86 Å (4 O), In at 2.03 Å (5 O)", "atoms_within_3.5_Å_of_the_moving_O_xyz": "O 0.00 0.00 0.00; Zn 1.23 0.81 -1.13; In 0.47 -1.98 0.12; Ga -2.13 0.78 1.41; O -0.89 2.13 1.59; O -2.63 -1.02 0.79; O 1.31 2.69 -0.55; O -0.59 -2.58 -1.59; Ga -0.27 3.16 0.20; O 2.46 -1.75 1.00; O -0.33 -2.69 1.92; O -2.34 0.16 -2.36; Zn 0.22 1.38 3.05; O -1.56 -0.02 3.06; In -2.56 -2.03 -1.11; O 3.09 0.16 -1.57; O 0.96 1.29 -3.08", "imaginary_wavenumber_cm⁻¹": 74}, "end": {"it_is": "an oxide ion", "its_anions": [{"atom": "O", "its_metals_(and_how_many_O_each_has)": "In at 2.06 Å (5 O), In at 2.10 Å (5 O), In at 2.21 Å (5 O)", "Bader_charge_e": -1.25}]}, "end_over_the_start_eV": {"r²SCAN": 0.33, "HSE06": 0.2, "DD-PBE0": 0.19, "HISS": 0.06}, "barrier_eV": {"r²SCAN": 0.48, "HSE06": 0.37, "DD-PBE0": 0.36, "HISS": 0.25, "HSE06, relaxed": 0.37}, "barrier's_range_across_methods": {"eV": 0.24, "percent_of_their_mean": 65}, "zero-point_change_eV": 0.03, "other_saddles_that_slow_it": [{"over_r²SCAN's_highest_eV": {"r²SCAN": -0.24, "HSE06": -0.2, "DD-PBE0": -0.19, "HISS": -0.14}, "imaginary_wavenumber_cm⁻¹": 77, "zero-point_change_eV": 0.02, "prefactor_THz": {"100 °C": 3.9, "250 °C": 4.5, "400 °C": 4.8}}], "rates": {"100 °C": {"prefactor_THz": 20.0, "log10_of_the_rate_per_second": {"r²SCAN": 6.8, "HSE06": 8.3, "DD-PBE0": 8.5, "HISS": 9.9, "HSE06, relaxed": 8.3}, "range_in_decades": 3.1}, "250 °C": {"prefactor_THz": 25.0, "log10_of_the_rate_per_second": {"r²SCAN": 8.8, "HSE06": 9.8, "DD-PBE0": 9.9, "HISS": 10.9, "HSE06, relaxed": 9.8}, "range_in_decades": 2.2}, "400 °C": {"prefactor_THz": 28.0, "log10_of_the_rate_per_second": {"r²SCAN": 9.8, "HSE06": 10.6, "DD-PBE0": 10.7, "HISS": 11.4, "HSE06, relaxed": 10.6}, "range_in_decades": 1.6}}, "notes": ["At the end, relaxing in HSE06 led to another structure, with a move of 0.5 Å, so that has no value.", "Its rates count the other saddle given too, while the barrier and the prefactor beside them are those of r²SCAN's highest alone. A height over it is from single points at both saddles, as the search left them, with spin tested only at a narrow gap. Relaxed HSE06 takes HSE06's."]}, {"hop": "the spare oxide ion moves on", "the_spare's_place_moves,_whichever_O_takes_it,_by_Å": 8.16, "saddles_on_the_way": 5, "film's_change": {"furthest_move": "O by 3.11 Å", "move_over_0.5_Å": "5 O and 1 Zn", "bonds_broken": "5 In–O and 6 Zn–O", "bonds_made": "4 In–O and 6 Zn–O"}, "saddle": {"its_unstable_mode_moves_most": "O", "moving_O's_metals": "Zn at 1.87 Å (4 O), In at 2.06 Å (5 O), In at 2.16 Å (6 O)", "atoms_within_3.5_Å_of_the_moving_O_xyz": "O 0.00 0.00 0.00; Zn -1.65 -0.32 -0.81; In 1.39 1.40 0.60; In 0.13 -1.33 1.70; O 0.72 -2.48 -0.10; O -1.91 -0.32 1.95; In 1.48 -1.52 -1.75; O 2.11 -0.19 1.79; O 0.67 2.45 -1.20; In -1.96 1.75 1.30; O 0.00 2.52 1.86; O 2.44 0.23 -1.95; O -2.86 1.26 -0.64; O -2.54 -2.01 -0.46; O -2.03 -0.21 -2.72", "imaginary_wavenumber_cm⁻¹": 81}, "end": {"it_is": "an oxide ion", "its_anions": [{"atom": "O", "its_metals_(and_how_many_O_each_has)": "Zn at 1.87 Å (4 O), Zn at 1.98 Å (5 O), Zn at 2.04 Å (5 O), In at 2.09 Å (5 O)", "Bader_charge_e": -1.29}]}, "end_over_the_start_eV": {"r²SCAN": -0.34, "HSE06": -0.39, "DD-PBE0": -0.4, "HISS": -0.47, "HSE06, relaxed": -0.38}, "barrier_eV": {"r²SCAN": 0.51, "HSE06": 0.48, "DD-PBE0": 0.47, "HISS": 0.43, "HSE06, relaxed": 0.5}, "barrier's_range_across_methods": {"eV": 0.08, "percent_of_their_mean": 17}, "zero-point_change_eV": 0.01, "other_saddles_that_slow_it": [{"over_r²SCAN's_highest_eV": {"r²SCAN": -0.04, "HSE06": -0.21, "DD-PBE0": -0.23, "HISS": -0.42}, "imaginary_wavenumber_cm⁻¹": 78, "zero-point_change_eV": 0.07, "prefactor_THz": {"100 °C": 1.2, "250 °C": 1.8, "400 °C": 2.1}}, {"over_r²SCAN's_highest_eV": {"r²SCAN": -0.08, "HSE06": -0.18, "DD-PBE0": -0.18, "HISS": -0.27}, "imaginary_wavenumber_cm⁻¹": 42, "zero-point_change_eV": 0.04, "prefactor_THz": {"100 °C": 4.5, "250 °C": 5.9, "400 °C": 6.6}}, {"over_r²SCAN's_highest_eV": {"r²SCAN": -0.08, "HSE06": -0.18, "DD-PBE0": -0.2, "HISS": -0.31}, "imaginary_wavenumber_cm⁻¹": 66, "zero-point_change_eV": 0.04, "prefactor_THz": {"100 °C": 2.7, "250 °C": 3.6, "400 °C": 4.1}}], "rates": {"100 °C": {"prefactor_THz": 7.8, "log10_of_the_rate_per_second": {"r²SCAN": 5.5, "HSE06": 6.4, "DD-PBE0": 6.5, "HISS": 7.1, "HSE06, relaxed": 6.2}, "range_in_decades": 1.6}, "250 °C": {"prefactor_THz": 8.8, "log10_of_the_rate_per_second": {"r²SCAN": 7.5, "HSE06": 8.3, "DD-PBE0": 8.4, "HISS": 8.8, "HSE06, relaxed": 8.1}, "range_in_decades": 1.4}, "400 °C": {"prefactor_THz": 9.3, "log10_of_the_rate_per_second": {"r²SCAN": 8.5, "HSE06": 9.3, "DD-PBE0": 9.3, "HISS": 9.8, "HSE06, relaxed": 9.2}, "range_in_decades": 1.2}}, "notes": ["Its rates count the other saddles given too, while the barrier and the prefactor beside them are those of r²SCAN's highest alone. A height over it is from single points at both saddles, as the search left them, with spin tested only at a narrow gap. Relaxed HSE06 takes HSE06's."]}], "barriers_of_the_other_hops_that_were_found,_in_r²SCAN_at_the_lower_cutoff_eV": [0.61, 0.66, 1.04], "notes": ["While its hops were searched, it settled 0.13 eV under the first search's lowest form, in r²SCAN, and they start from there.", "r²SCAN's search also met a minimum 0.55 eV under the start, with the defect 6.8 Å away and 9 of the atoms moved by over 0.5 Å."]}, {"charge": "0", "start": {"it_is": "a peroxide ion", "bonds": ["O–O at 1.524 Å"], "its_anions": [{"atom": "O", "its_metals_(and_how_many_O_each_has)": "Zn at 1.95 Å (4 O), In at 2.14 Å (6 O)", "Bader_charge_e": -0.71}, {"atom": "O", "its_metals_(and_how_many_O_each_has)": "In at 2.17 Å (6 O), In at 2.34 Å (6 O)", "Bader_charge_e": -0.71}]}, "other_charges'_lowest_forms,_with_electrons_at_the_conduction_edge": {"−1": {"away_Å": 2.7, "over_this_start,_with_that_move_but_no_barrier_eV": {"r²SCAN": -0.51, "HSE06": 0.01, "DD-PBE0": -0.3, "HISS": 0.01, "HSE06, relaxed": -0.25}}, "−2": {"away_Å": 2.7, "over_this_start,_with_that_move_but_no_barrier_eV": {"r²SCAN": -1.03, "HSE06": -1.14, "DD-PBE0": -1.83, "HISS": -1.67, "HSE06, relaxed": -1.17}}}, "search": "36 relaxations at neighbouring places, 11 NEBs and 16 saddles, some of which may be the same", "hops": [{"hop": "the O–O bond passes to another pair of O", "saddles_on_the_way": 1, "film's_change": {"furthest_move": "O by 1.69 Å", "move_over_0.5_Å": "3 O and 1 In", "bonds_broken": "2 In–O", "bonds_made": "3 In–O and 1 Ga–O"}, "saddle": {"its_unstable_mode_moves_most": "O", "bonds": ["O–O at 1.978 Å", "O–O at 1.862 Å"], "its_anions": [{"atom": "O", "its_metals_(and_how_many_O_each_has)": "Zn at 1.95 Å (5 O), In at 2.06 Å (5 O), In at 2.30 Å (7 O)", "Bader_charge_e": -1.04}, {"atom": "O", "its_metals_(and_how_many_O_each_has)": "Zn at 2.00 Å (5 O), In at 2.23 Å (6 O), In at 2.30 Å (6 O), In at 2.34 Å (6 O)", "Bader_charge_e": -1.02}, {"atom": "O", "its_metals_(and_how_many_O_each_has)": "In at 2.27 Å (6 O), Zn at 2.46 Å (5 O), In at 2.57 Å (7 O)", "Bader_charge_e": -0.69}], "moving_O's_metals": "In at 2.27 Å (6 O), Zn at 2.46 Å (5 O), In at 2.57 Å (7 O)", "atoms_within_3.5_Å_of_the_moving_O_xyz": "O 0.00 0.00 0.00; O 0.65 -0.21 -1.73; O -0.24 0.65 1.85; In -0.84 1.56 -1.42; Zn 1.13 1.85 1.15; In -2.22 -0.33 1.24; O 1.00 2.50 -0.77; O -2.35 1.54 0.03; In 0.59 -1.08 2.63; In 1.80 -2.01 -1.07; O 1.92 -1.91 1.13; In 2.49 1.15 -1.49; O -2.60 -2.12 -0.13; O -1.20 -2.26 2.24; O 3.05 1.31 0.80", "imaginary_wavenumber_cm⁻¹": 294}, "end": {"it_is": "a peroxide ion", "bonds": ["O–O at 1.497 Å"], "its_anions": [{"atom": "O", "its_metals_(and_how_many_O_each_has)": "Zn at 2.15 Å (5 O), In at 2.19 Å (6 O), In at 2.45 Å (6 O)", "Bader_charge_e": -0.76}, {"atom": "O", "its_metals_(and_how_many_O_each_has)": "In at 2.16 Å (5 O), Zn at 2.46 Å (5 O), In at 2.54 Å (7 O)", "Bader_charge_e": -0.69}]}, "end_over_the_start_eV": {"r²SCAN": 0.27, "HSE06": 0.36, "DD-PBE0": 0.38, "HISS": 0.51, "HSE06, relaxed": 0.39}, "barrier_eV": {"r²SCAN": 0.96, "HSE06": 1.44, "DD-PBE0": 1.5, "HISS": 1.95, "HSE06, relaxed": 1.47}, "barrier's_range_across_methods": {"eV": 0.99, "percent_of_their_mean": 68}, "zero-point_change_eV": -0.1, "rates": {"100 °C": {"prefactor_THz": 16.0, "log10_of_the_rate_per_second": {"r²SCAN": 0.3, "HSE06": -6.3, "DD-PBE0": -7.1, "HISS": -13.1, "HSE06, relaxed": -6.7}, "range_in_decades": 13.4}, "250 °C": {"prefactor_THz": 9.8, "log10_of_the_rate_per_second": {"r²SCAN": 3.8, "HSE06": -0.9, "DD-PBE0": -1.5, "HISS": -5.8, "HSE06, relaxed": -1.2}, "range_in_decades": 9.6}, "400 °C": {"prefactor_THz": 7.9, "log10_of_the_rate_per_second": {"r²SCAN": 5.7, "HSE06": 2.1, "DD-PBE0": 1.7, "HISS": -1.7, "HSE06, relaxed": 1.9}, "range_in_decades": 7.4}}}], "barriers_of_the_other_hops_that_were_found,_in_r²SCAN_at_the_lower_cutoff_eV": [1.13, 1.44, 1.52, 1.74, 1.77], "notes": ["r²SCAN's search also met a minimum 0.27 eV under the start, with the defect 3.5 Å away and 4 of the atoms moved by over 0.5 Å.", "In r²SCAN, HSE06, DD-PBE0, HISS and relaxed HSE06, another charge's lowest form lies under the top of every hop that was found, so it may sooner change its charge in a film that has free electrons. Doing so in place may take more."]}], "note_on_the_runs": "A run of rough relaxations has up to four, with the time of all and the steps of the longest.", "run_times": ["rough r²SCAN relaxations of a search, in our DFT code, 27 runs (162 atoms): 195 to 2,032 s each on 4 vCPUs (AMD EPYC, Intel Xeon).", "rough r²SCAN bands, with their saddles and descents, in our DFT code, 64 runs (162 atoms): 251 to 7,711 s each on 4 vCPUs (AMD EPYC, AMD EPYC 9755, Intel Xeon).", "r²SCAN saddle search and single point, in our DFT code, 3 runs (162 atoms): 292 to 328 s each on 8 vCPUs (AMD EPYC, Intel Xeon).", "single points in HSE06, DD-PBE0, HISS, with the search for lower states, in our DFT code, 5 runs (162 atoms): 38 to 49 s each on one H100.", "HSE06 saddle search and single point, in our DFT code, 2 runs (162 atoms): 28 to 29 s each on one H100.", "r²SCAN relaxation and single point, in our DFT code, 3 runs (162 atoms): 132 to 258 s each on 8 vCPUs (AMD EPYC, Intel Xeon).", "HSE06 relaxation and single point, in our DFT code, 2 runs (162 atoms): 22 to 23 s each on one H100.", "the whole cell's rough r²SCAN force constants, by finite differences, in our DFT code, 9 runs (162 atoms): 153 to 231 s each on one H100.", "single points in HSE06, DD-PBE0, HISS, with the search for lower states, in our DFT code (162 atoms): 1,706 s on 16 vCPUs (Intel Xeon).", "HSE06 saddle search and single point, in our DFT code (162 atoms): 730 s on 16 vCPUs (AMD EPYC).", "HSE06 relaxation and single point, in our DFT code (162 atoms): 828 s on 16 vCPUs (Intel Xeon).", "single points in r²SCAN, HSE06, DD-PBE0, HISS, with the search for lower states, in our DFT code, 6 runs (162 atoms): 40 to 54 s each on one H100."]}